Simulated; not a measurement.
{"material": "Imma Ca₃GeO(121) on P31c Si₃N₄(10-10)", "family": "junctions of semiconductors and insulators", "design": {"substrate": "Si3N4 P31c", "film": "Ca3GeO", "fit": 1}, "method": "One abrupt interface between two stoichiometric slabs in vacuum, at 0 K, with the film strained to the substrate. Indices are on the axes of each space group's standard setting. Each crystal was relaxed beforehand in r²SCAN+rVV10 in VASP. The learned potential PET-MAD ranked its faces and endings, and with D3 chose the arrangement, and but for magnetic metals and some other magnets set the film's thinning and inner displacements and each slab's far face, which DFT holds as they are. r²SCAN+rVV10 in our DFT code (PAW, 480 eV, dipole correction) relaxed up to 6 Å on each side of the interface, and the same atoms of each slab alone, for up to three pairs of endings. The values are those of the pair with the highest work of separation less the cost of its two cuts, which is the potential's less what the bare slabs gain in DFT. Band edges are those of the unstrained bulk crystals in HSE06, plus any spin–orbit shift from r²SCAN in VASP, lined up by the atoms' potentials in each slab's middle, and followed to the interface along any field there.", "check_against_measurements": {"summary": "The valence offsets were compared with published measurements on 103 pairs, whatever face was measured, and the conduction offsets on 40, many of them derived from measured gaps. They were 0.91 and 0.93 eV off (root mean square). Half of the valence offsets were within 0.38 eV, but 19 missed by over 1 eV, and the worst by 3.9 eV. Sorted afterwards, those with a face that is said to be made neutral by a partly filled plane, or with a warning of a field, did no better than predicting no change, and those with a gap of over 6 eV were about 1.2 eV off. The work and the dipole are unchecked. About a fifth of the library was added after this comparison: most of its magnets, ordered alloys and semimetals, every crystal of over 24 atoms, and those with Pr, Nd or a noble gas.", "properties": {"valence offset": {"bar": "missed, with a mean error in a change of 0.92 eV, against a bar of 0.35 and 1.76 for predicting no change", "least_change_taken_as_resolved": "0.95 eV"}, "conduction offset": {"bar": "missed, with a mean error in a change of 0.70 eV, against a bar of 0.35 and 1.42 for predicting no change", "least_change_taken_as_resolved": "0.95 eV"}}}, "known_limit": "Our DFT code often warns that a k-mesh, which is shifted off Γ, lacks the crystal's symmetry. For 107 bulk crystals with that warning, the HSE06 gaps were within 0.1 eV of VASP's. Its effect on the slabs is untested.", "warnings": ["Only those faces of Si₃N₄ that have small cells were tried, so it may have one of lower energy.", "Nothing tests how far the two crystals would react in time, or whether this interface could be grown. Other faces, endings or oxygen contents can give very different values."], "caution": "Some of these results are doubtful; see the notes after them.", "substrate": {"formula": "Si3N4", "space_group": "P31c", "lattice_lengths_A": [7.744, 7.744, 5.614], "face": "(10-10)", "cells_in_the_ending": 1, "outer_planes_before_relaxing": "Si, SiN at 0.7 Å, N₄ at 1.2 Å, Si at 1.7 Å (the cut goes through a plane of Si₂, and leaves it partly filled, with Si)", "on_the_relaxed_bare_face": "each element's outermost atom lies at a depth of 0.0 Å for Si and 0.1 Å for N", "hse06_gap_eV": 6.14, "r2scan_rvv10_gap_without_spin_orbit_coupling_eV": 5.31, "spin_orbit_coupling_included": false, "bare_ionisation_energy_eV": 6.66, "bare_electron_affinity_eV": 0.52}, "film": {"formula": "Ca3GeO", "space_group": "Imma", "lattice_lengths_A": [6.639, 9.387, 6.67], "face": "(121)", "cells_in_the_ending": 1, "outer_planes_before_relaxing": "Ca₂, Ca₂Ge₂O₂ at 1.5 Å (the cut goes through a plane of Ca₄, and leaves it partly filled, with Ca₂)", "on_the_relaxed_bare_face": "each element's outermost atom lies at a depth of 0.0 Å for Ca, 1.2 Å for O and 1.3 Å for Ge", "note": "The lattice lengths are the unstrained crystal's, and the bare levels the strained film's.", "hse06_gap_eV": 0.61, "r2scan_rvv10_gap_without_spin_orbit_coupling_eV": 0.4, "spin_orbit_coupling_included": true, "bare_ionisation_energy_eV": 2.04, "bare_electron_affinity_eV": 1.43}, "fit": "2 cells of Ca₃GeO(121) on 3 of Si₃N₄(10-10), with [10-1] along [1-213], in 130.4 Å² and 392 atoms; the film is strained by +3.2% and +1.0% in the plane and −0.9% along its normal", "values": {"valence_offset_eV": 2.65, "conduction_offset_eV": -2.89, "work_of_separation_J_per_m2": 2.33, "shortest_distance_across_A": 2.29, "interface_dipole_eV": -1.98, "alignment": "straddling (type I), with the lower conduction edge in Ca₃GeO and the higher valence edge in Ca₃GeO"}, "standard_errors": {"work_of_separation_J_per_m2": 0.02, "valence_offset_eV": 0.01, "conduction_offset_eV": 0.01, "interface_dipole_eV": 0.01}, "definitions": {"valence_offset_eV": "The film's valence edge less the substrate's.", "conduction_offset_eV": "The film's conduction edge less the substrate's.", "work_of_separation_J_per_m2": "The energy to part the interface into two relaxed slabs, with the film still strained.", "shortest_distance_across_A": "The shortest distance between an atom of the substrate and one of the film.", "interface_dipole_eV": "How far joining raises the film's levels against the substrate's, from where a common vacuum level puts them.", "standard_errors": "Rough allowances for tied endings, a field in a slab, charge in r²SCAN's bands or a semimetal's gap on the k-mesh. They aren't statistical, and leave out the method's own error."}, "search": ["the learned potential PET-MAD, with D3's dispersion, relaxed 64 placings of 4 pairs of endings, and has a work of separation of 2.48 J/m² for this one", "Si₃N₄ ends, before relaxing and in one cell of its face, in Si, SiN at 0.7 Å, N₄ at 1.2 Å, Si at 1.7 Å (the cut goes through a plane of Si₂, and leaves it partly filled, with Si)", "Ca₃GeO ends, before relaxing and in one cell of its face, in Ca₂, Ca₂Ge₂O₂ at 1.5 Å (the cut goes through a plane of Ca₄, and leaves it partly filled, with Ca₂)"], "other_endings": ["in the same DFT with Ca₃GeO ending in Ca₂, Ca₂Ge₂O₂ at 1.8 Å (the cut goes through a plane of Ca₄, and leaves it partly filled, with Ca₂), which ranks 0.06 J/m² behind: valence offset +2.66 eV, conduction offset −2.87 eV, dipole −1.97 eV and work of separation 2.36 J/m², with a bare ionisation energy of 2.03 eV for Ca₃GeO and Ca–N nearest across (its joined cell's furthest atom, of Ca, moved 2.79 Å; less sure, for a field in a slab, next to no gap in the joined cell, states deep in a bare slab's gap, a rearranged joined cell and the start of a reaction or of mixing)", "in the same DFT with Si₃N₄ ending in N₂, Si₂N at 0.5 Å, Si at 1.1 Å, Si at 1.7 Å (the cut goes through a plane of N₄, and leaves it partly filled, with N₂), which ranks 0.51 J/m² behind: valence offset +3.28 eV, conduction offset −2.25 eV, dipole −3.12 eV and work of separation 2.04 J/m², with a bare ionisation energy of 8.44 eV for Si₃N₄ and Ca–N nearest across (its joined cell's furthest atom, of Ca, moved 2.26 Å; less sure, for a field in a slab, next to no gap in the joined cell, a rearranged joined cell, a rearranged bare slab and the start of a reaction or of mixing)", "another pair of endings ties with the first, in this ranking or in the potential's alone, so its values could have come first"], "bonding": "shortest distance across 2.29 Å (Ca–N, the film's atom first); contacts within 1.17 times their covalent radii and 0.7 Å of both atoms' shortest: Ca–N 9.2 per nm² at 2.29–2.81 Å, Ge–Si 2.3 per nm² at 2.47–2.63 Å, Ca–Si 5.4 per nm² at 2.86–3.04 Å", "structure": {"cell_A": [[5.614, 7.744, 0.0], [-11.227, 7.744, 0.0], [0.0, 0.0, 56.0]], "symbols": "Si Si N N N N N Si Si Si Si N N N N N N Si Si Si Si N N N N N Si Si Si Si N N N N N Si Si Si Si N N N N N N Si Si Si Si N N N N N Si Si Si Si N N N N N Si Si Si Si N N N N N N Si Si Si Si N N N N N Si Si Si Si N N N N N Si Si Si Si N N N N N N Si Si Si Si N N N N N Si Si Si Si N N N N N Si Si Si Si N N N N N N Si Si Si Si N N N N N Si Si Si Si N N N N N Si Si Si Si N N N N N N Si Si Si Si N N N N N Si Si Si Si N N N N N Si Si Si Si N N N N N N Si Si Si Si N N N N N Si Si Si Si N N N N N Si Si Si Si N N N N N N Si Si Si Si N N N N N Si Si Si Si N N N N N Si Si Si Si N N N N N N Si Si Si Si N N N N N Si Si Ca Ca Ca Ge O O Ge Ca Ca Ca Ca Ca Ca Ge O O Ge Ca Ca Ca Ca Ca Ca Ge O O Ge Ca Ca Ca Ca Ca Ca Ge O O Ge Ca Ca Ca Ca Ca Ca Ge O O Ge Ca Ca Ca Ca Ca Ca Ge O O Ge Ca Ca Ca Ca Ca Ca Ge O O Ge Ca Ca Ca Ca Ca Ca Ge O O Ge Ca Ca Ca Ca Ca Ca Ge O O Ge Ca Ca Ca Ca Ca Ca Ge O O Ge Ca Ca Ca Ca Ca Ca Ge O O Ge Ca Ca Ca Ca Ca Ca Ge O O Ge Ca Ca Ca Ca Ca Ca Ge O O Ge Ca Ca Ca Ca Ca Ca Ge O O Ge Ca Ca Ca", "substrate_atoms": 252, "positions_from_the_learned_potential_A": [[-0.04, 8.5, 6.77], [-2.97, 10.08, 7.39], [-4.02, 8.8, 6.91], [-1.34, 9.38, 7.24], [-3.43, 11.58, 7.05], [-5.53, 14.63, 7.26], [-8.28, 6.31, 7.62], [-9.55, 7.31, 7.87], [-6.77, 6.42, 8.38], [-1.21, 9.33, 9.06], [-2.96, 12.46, 8.36], [-6.88, 4.86, 9.06], [-2.72, 10.05, 9.21], [-9.64, 7.73, 9.54], [-6.77, 7.7, 9.55], [-5.45, 10.17, 9.55], [-4.15, 12.72, 9.67], [-5.64, 4.11, 9.99], [-4.01, 9.36, 10.07], [-4.0, 14.16, 10.62], [-6.79, 7.4, 11.23], [-5.39, 14.25, 11.65], [-8.21, 6.5, 11.62], [-0.32, 11.62, 11.72], [-4.08, 9.43, 11.79], [-1.28, 8.9, 12.1], [-0.0, 10.05, 12.37], [-5.61, 5.22, 12.75], [-2.81, 9.09, 12.92], [-8.42, 6.17, 13.3], [-4.08, 12.77, 13.57], [-6.89, 5.56, 13.88], [-8.74, 7.74, 13.95], [-5.4, 10.41, 14.05], [-2.59, 10.37, 14.08], [-3.97, 11.3, 14.49], [-1.17, 10.3, 15.07], [-6.78, 5.5, 15.61], [-2.81, 7.97, 15.64], [-1.28, 8.77, 15.88], [-8.2, 6.32, 16.17], [-3.97, 11.62, 16.19], [-1.16, 11.62, 16.19], [-5.4, 14.07, 16.21], [-4.08, 8.77, 16.49], [-0.0, 7.97, 16.74], [-3.97, 13.24, 16.77], [-3.97, 10.3, 17.31], [-1.17, 11.3, 17.89], [-5.4, 10.37, 18.3], [-2.59, 10.41, 18.32], [-0.32, 7.74, 18.42], [-4.08, 13.3, 18.5], [-6.89, 5.03, 18.8], [-5.61, 6.17, 19.08], [-0.0, 9.09, 19.46], [-2.81, 12.97, 19.62], [-2.81, 10.05, 20.01], [-4.08, 8.9, 20.28], [-1.28, 9.46, 20.55], [-3.15, 11.63, 20.69], [-5.38, 14.24, 20.76], [-8.18, 6.49, 20.77], [-9.57, 7.4, 21.16], [-6.77, 6.4, 21.79], [-1.15, 9.44, 22.26], [-2.83, 11.85, 22.39], [-6.91, 4.9, 22.66], [-2.6, 10.19, 22.85], [-3.97, 7.68, 22.84], [-1.17, 7.82, 22.78], [-5.43, 10.02, 23.24], [-3.97, 12.67, 23.41], [-5.68, 4.07, 23.6], [-3.88, 9.26, 23.45], [-3.93, 14.29, 24.1], [-6.77, 7.34, 24.62], [-5.52, 14.09, 24.76], [-8.37, 6.97, 25.29], [-0.53, 11.45, 25.21], [-4.0, 9.31, 25.26], [-1.26, 8.68, 25.62], [-0.09, 9.99, 25.91], [-2.9, 8.09, 26.1], [-5.66, 8.5, 6.77], [-8.59, 10.08, 7.39], [-9.63, 8.8, 6.91], [-6.95, 9.38, 7.24], [2.19, 3.83, 7.05], [0.08, 6.88, 7.26], [2.95, 6.31, 7.62], [1.68, 7.31, 7.87], [4.45, 6.42, 8.38], [-6.82, 9.33, 9.06], [2.66, 4.72, 8.36], [-6.88, 12.6, 9.06], [-8.33, 10.05, 9.21], [1.59, 7.73, 9.54], [4.46, 7.7, 9.55], [0.17, 2.43, 9.55], [1.47, 4.97, 9.67], [-5.64, 11.85, 9.99], [-9.63, 9.36, 10.07], [1.62, 6.41, 10.62], [4.44, 7.4, 11.23], [0.22, 6.51, 11.65], [3.02, 6.5, 11.62], [-5.93, 11.62, 11.72], [-9.7, 9.43, 11.79], [-6.89, 8.9, 12.1], [-5.61, 10.05, 12.37], [-5.61, 12.97, 12.75], [-8.42, 9.09, 12.92], [2.81, 6.17, 13.3], [1.53, 5.03, 13.57], [-6.89, 13.3, 13.88], [2.49, 7.74, 13.95], [0.22, 2.66, 14.05], [-8.2, 10.37, 14.08], [1.64, 3.56, 14.49], [-6.78, 10.3, 15.07], [-6.78, 13.24, 15.61], [-8.42, 7.97, 15.64], [-6.89, 8.77, 15.88], [3.02, 6.32, 16.17], [1.64, 3.87, 16.19], [-6.78, 11.62, 16.19], [0.22, 6.32, 16.21], [-9.7, 8.77, 16.49], [-5.61, 7.97, 16.74], [1.64, 5.5, 16.77], [1.64, 2.56, 17.31], [-6.78, 11.3, 17.89], [0.22, 2.63, 18.3], [-8.2, 10.41, 18.32], [-5.93, 7.74, 18.42], [1.53, 5.56, 18.5], [-6.89, 12.77, 18.8], [-5.61, 13.92, 19.08], [-5.61, 9.09, 19.46], [2.81, 5.22, 19.62], [-8.42, 10.05, 20.01], [-9.7, 8.9, 20.28], [-6.86, 9.46, 20.62], [2.51, 3.88, 20.7], [0.23, 6.51, 20.76], [3.03, 6.49, 20.76], [1.64, 7.43, 21.16], [4.44, 6.42, 21.74], [-6.76, 9.34, 22.35], [2.81, 4.1, 22.41], [-6.9, 12.71, 22.73], [-8.19, 10.19, 22.9], [-9.56, 7.72, 22.84], [-6.82, 7.7, 22.91], [0.14, 2.35, 23.11], [1.57, 4.91, 23.34], [-5.64, 12.47, 23.95], [-9.56, 9.32, 23.37], [1.67, 6.51, 23.97], [4.42, 7.38, 24.42], [0.13, 6.39, 24.75], [2.93, 6.8, 25.1], [-5.85, 11.55, 25.38], [-9.77, 9.34, 25.11], [-6.8, 8.85, 25.55], [-5.64, 9.95, 25.0], [-8.46, 8.7, 26.06], [-0.04, 0.75, 6.77], [-2.97, 2.34, 7.39], [1.6, 8.8, 6.91], [-1.34, 1.63, 7.24], [-3.43, 3.83, 7.05], [-5.53, 6.88, 7.26], [-2.66, 6.31, 7.62], [-3.93, 7.31, 7.87], [-1.16, 6.42, 8.38], [-1.21, 1.58, 9.06], [-2.96, 4.72, 8.36], [-1.27, 4.86, 9.06], [-2.72, 2.3, 9.21], [-4.03, 7.73, 9.54], [-1.15, 7.7, 9.55], [0.17, 10.17, 9.55], [-4.15, 4.97, 9.67], [-0.03, 4.11, 9.99], [1.6, 9.36, 10.07], [-4.0, 6.41, 10.62], [-1.17, 7.4, 11.23], [-5.39, 6.51, 11.65], [-2.6, 6.5, 11.62], [-0.32, 3.87, 11.72], [1.53, 9.43, 11.79], [-1.28, 1.16, 12.1], [-0.0, 2.3, 12.37], [-0.0, 5.22, 12.75], [2.81, 9.09, 12.92], [-2.81, 6.17, 13.3], [-4.08, 5.03, 13.57], [-1.28, 5.56, 13.88], [-3.12, 7.74, 13.95], [0.22, 10.41, 14.05], [-2.59, 2.63, 14.08], [-3.97, 3.56, 14.49], [-1.17, 2.56, 15.07], [-1.17, 5.5, 15.61], [2.81, 7.97, 15.64], [-1.28, 1.03, 15.88], [-2.59, 6.32, 16.17], [-3.97, 3.87, 16.19], [-1.16, 3.87, 16.19], [-5.4, 6.32, 16.21], [1.53, 8.77, 16.49], [-0.0, 0.22, 16.74], [-3.97, 5.5, 16.77], [1.64, 10.3, 17.31], [-1.17, 3.56, 17.89], [0.22, 10.37, 18.3], [-2.59, 2.66, 18.32], [5.3, 7.74, 18.42], [-4.08, 5.56, 18.5], [-1.28, 5.03, 18.8], [-0.0, 6.17, 19.08], [-0.0, 1.35, 19.46], [-2.81, 5.22, 19.62], [-2.81, 2.3, 20.01], [1.53, 8.9, 20.28], [-1.26, 1.73, 20.58], [-3.09, 3.88, 20.7], [-5.4, 6.51, 20.76], [-2.58, 6.51, 20.74], [-3.98, 7.41, 21.16], [-1.18, 6.46, 21.74], [-1.2, 1.66, 22.29], [-2.81, 4.12, 22.41], [-1.33, 5.03, 22.74], [-2.6, 2.47, 22.91], [1.65, 7.78, 22.82], [4.4, 7.76, 22.77], [0.21, 10.25, 22.85], [-4.11, 4.84, 23.31], [-0.1, 4.78, 24.0], [1.58, 9.4, 23.41], [-4.05, 6.4, 24.04], [-1.2, 7.41, 24.42], [-5.4, 6.53, 25.04], [-2.67, 6.75, 24.98], [-0.4, 3.86, 25.39], [1.42, 9.3, 25.15], [-1.26, 1.11, 25.32], [-0.14, 2.32, 24.85], [2.71, 8.49, 26.0], [3.19, 4.84, 49.23], [-9.0, 7.45, 49.22], [-0.01, 4.12, 48.03], [-8.57, 10.01, 47.87], [-7.37, 6.31, 48.03], [-4.07, 9.82, 48.03], [-5.71, 13.84, 47.94], [-3.0, 11.99, 47.96], [-0.03, 1.16, 46.67], [-5.91, 10.94, 46.68], [-8.29, 7.15, 46.13], [2.61, 5.29, 46.13], [-5.57, 13.78, 44.84], [-2.91, 11.96, 44.72], [-7.08, 11.94, 44.72], [-9.95, 8.08, 44.72], [-5.7, 8.08, 44.75], [-8.64, 10.1, 44.65], [-5.58, 10.89, 43.25], [-0.33, 1.21, 43.25], [2.96, 5.26, 42.97], [-8.63, 7.19, 42.96], [0.05, 4.12, 41.6], [-8.51, 10.02, 41.45], [-7.1, 6.14, 41.46], [-4.29, 10.02, 41.46], [-5.7, 13.88, 41.47], [-3.02, 12.04, 41.32], [0.04, 1.22, 39.96], [-5.93, 10.89, 39.96], [-8.25, 7.2, 39.67], [2.61, 5.26, 39.67], [-5.55, 13.8, 38.31], [-2.88, 11.96, 38.16], [-7.08, 11.96, 38.17], [-9.89, 8.08, 38.17], [-5.68, 8.08, 38.18], [-8.61, 10.11, 38.03], [-5.55, 10.9, 36.66], [-0.3, 1.22, 36.66], [2.99, 5.27, 36.38], [-8.6, 7.2, 36.38], [0.07, 4.13, 35.01], [-8.48, 10.02, 34.86], [-7.07, 6.15, 34.87], [-4.26, 10.02, 34.87], [-5.67, 13.89, 34.88], [-2.99, 12.05, 34.73], [0.07, 1.23, 33.37], [-5.9, 10.9, 33.37], [-8.22, 7.21, 33.08], [2.64, 5.27, 33.08], [-5.63, 13.88, 31.69], [-2.82, 11.99, 31.67], [-7.13, 11.87, 31.63], [-9.86, 8.1, 31.69], [-5.66, 8.15, 31.67], [-8.32, 9.86, 31.47], [-5.39, 11.14, 29.9], [-0.09, 1.51, 30.25], [2.69, 4.94, 29.83], [-8.65, 6.83, 29.42], [-0.07, 4.04, 27.72], [-8.65, 9.78, 28.27], [-6.77, 6.3, 28.33], [-4.29, 10.15, 28.25], [-5.95, 13.83, 28.76], [-3.68, 11.55, 26.65], [0.02, 0.65, 27.24], [-7.5, 12.66, 26.54], [-2.43, 8.71, 49.23], [-3.38, 3.58, 49.22], [-5.63, 7.99, 48.03], [-2.95, 6.14, 47.87], [-1.76, 2.44, 48.03], [1.54, 5.95, 48.03], [-0.1, 9.97, 47.94], [2.61, 8.12, 47.96], [-5.64, 5.04, 46.67], [-0.29, 7.07, 46.68], [-2.68, 3.28, 46.13], [-3.0, 9.16, 46.13], [0.05, 9.91, 44.84], [2.71, 8.09, 44.72], [-1.47, 8.07, 44.72], [-4.33, 4.2, 44.72], [-0.09, 4.21, 44.75], [-3.03, 6.22, 44.65], [0.03, 7.02, 43.25], [-5.95, 5.08, 43.25], [-2.65, 9.13, 42.97], [-3.02, 3.32, 42.96], [-5.57, 7.99, 41.6], [-2.9, 6.14, 41.45], [-1.48, 2.27, 41.46], [1.32, 6.14, 41.46], [-0.08, 10.01, 41.47], [2.6, 8.17, 41.32], [-5.57, 5.09, 39.96], [-0.32, 7.02, 39.96], [-2.64, 3.33, 39.67], [-3.0, 9.13, 39.67], [0.06, 9.93, 38.31], [2.73, 8.08, 38.16], [-1.47, 8.08, 38.17], [-4.28, 4.21, 38.17], [-0.07, 4.21, 38.18], [-3.0, 6.23, 38.03], [0.06, 7.03, 36.66], [-5.92, 5.09, 36.66], [-2.62, 9.14, 36.38], [-2.99, 3.33, 36.38], [-5.54, 8.0, 35.01], [-2.87, 6.15, 34.86], [-1.46, 2.28, 34.87], [1.35, 6.15, 34.87], [-0.05, 10.02, 34.88], [2.63, 8.17, 34.73], [-5.54, 5.1, 33.37], [-0.29, 7.03, 33.37], [-2.61, 3.34, 33.08], [-2.98, 9.14, 33.08], [0.13, 9.93, 31.57], [2.72, 8.1, 31.76], [-1.44, 8.09, 31.63], [-4.21, 4.3, 31.52], [-0.02, 4.22, 31.68], [-3.12, 6.41, 31.46], [-0.12, 6.85, 30.12], [-5.95, 5.18, 30.04], [-2.62, 9.38, 29.52], [-2.85, 3.54, 29.55], [-5.69, 8.28, 28.01], [-2.84, 6.61, 28.24], [-1.28, 2.2, 28.51], [1.25, 6.01, 28.45], [0.16, 10.14, 28.38], [2.81, 8.07, 28.84], [-5.43, 5.14, 26.86], [0.13, 7.27, 27.02]], "relaxed_positions_A": [[-0.04, 8.5, 6.77], [-2.97, 10.08, 7.39], [-4.02, 8.8, 6.91], [-1.34, 9.38, 7.24], [-3.43, 11.58, 7.05], [-5.53, 14.63, 7.26], [-8.28, 6.31, 7.62], [-9.55, 7.31, 7.87], [-6.77, 6.42, 8.38], [-1.21, 9.33, 9.06], [-2.96, 12.46, 8.36], [-6.88, 4.86, 9.06], [-2.72, 10.05, 9.21], [-9.64, 7.73, 9.54], [-6.77, 7.7, 9.55], [-5.45, 10.17, 9.55], [-4.15, 12.72, 9.67], [-5.64, 4.11, 9.99], [-4.01, 9.36, 10.07], [-4.0, 14.16, 10.62], [-6.79, 7.4, 11.23], [-5.39, 14.25, 11.65], [-8.21, 6.5, 11.62], [-0.32, 11.62, 11.72], [-4.08, 9.43, 11.79], [-1.28, 8.9, 12.1], [-0.0, 10.05, 12.37], [-5.61, 5.22, 12.75], [-2.81, 9.09, 12.92], [-8.42, 6.17, 13.3], [-4.08, 12.77, 13.57], [-6.89, 5.56, 13.88], [-8.74, 7.74, 13.95], [-5.4, 10.41, 14.05], [-2.59, 10.37, 14.08], [-3.97, 11.3, 14.49], [-1.17, 10.3, 15.07], [-6.78, 5.5, 15.61], [-2.81, 7.97, 15.64], [-1.28, 8.77, 15.88], [-8.2, 6.32, 16.17], [-3.97, 11.62, 16.19], [-1.16, 11.62, 16.19], [-5.4, 14.07, 16.21], [-4.08, 8.77, 16.49], [-0.0, 7.97, 16.74], [-3.97, 13.24, 16.77], [-3.97, 10.3, 17.31], [-1.17, 11.3, 17.89], [-5.4, 10.37, 18.3], [-2.59, 10.41, 18.32], [-0.32, 7.74, 18.42], [-4.08, 13.3, 18.5], [-6.89, 5.03, 18.8], [-5.61, 6.17, 19.08], [-0.0, 9.09, 19.46], [-2.81, 12.97, 19.62], [-2.81, 10.05, 20.01], [-4.08, 8.9, 20.28], [-1.28, 9.46, 20.55], [-3.14, 11.63, 20.69], [-5.39, 14.24, 20.76], [-8.18, 6.49, 20.77], [-9.58, 7.4, 21.17], [-6.78, 6.4, 21.8], [-1.15, 9.44, 22.26], [-2.83, 11.85, 22.4], [-6.92, 4.9, 22.67], [-2.6, 10.19, 22.85], [-3.97, 7.68, 22.85], [-1.17, 7.82, 22.79], [-5.44, 10.04, 23.25], [-3.99, 12.67, 23.42], [-5.68, 4.07, 23.61], [-3.88, 9.27, 23.47], [-3.93, 14.29, 24.11], [-6.77, 7.34, 24.64], [-5.52, 14.1, 24.77], [-8.37, 6.97, 25.29], [-0.5, 11.45, 25.22], [-4.01, 9.33, 25.27], [-1.26, 8.69, 25.63], [-0.08, 9.98, 25.93], [-2.9, 8.13, 26.12], [-5.66, 8.5, 6.77], [-8.59, 10.08, 7.39], [-9.63, 8.8, 6.91], [-6.95, 9.38, 7.24], [2.19, 3.83, 7.05], [0.08, 6.88, 7.26], [2.95, 6.31, 7.62], [1.68, 7.31, 7.87], [4.45, 6.42, 8.38], [-6.82, 9.33, 9.06], [2.66, 4.72, 8.36], [-6.88, 12.6, 9.06], [-8.33, 10.05, 9.21], [1.59, 7.73, 9.54], [4.46, 7.7, 9.55], [0.17, 2.43, 9.55], [1.47, 4.97, 9.67], [-5.64, 11.85, 9.99], [-9.63, 9.36, 10.07], [1.62, 6.41, 10.62], [4.44, 7.4, 11.23], [0.22, 6.51, 11.65], [3.02, 6.5, 11.62], [-5.93, 11.62, 11.72], [-9.7, 9.43, 11.79], [-6.89, 8.9, 12.1], [-5.61, 10.05, 12.37], [-5.61, 12.97, 12.75], [-8.42, 9.09, 12.92], [2.81, 6.17, 13.3], [1.53, 5.03, 13.57], [-6.89, 13.3, 13.88], [2.49, 7.74, 13.95], [0.22, 2.66, 14.05], [-8.2, 10.37, 14.08], [1.64, 3.56, 14.49], [-6.78, 10.3, 15.07], [-6.78, 13.24, 15.61], [-8.42, 7.97, 15.64], [-6.89, 8.77, 15.88], [3.02, 6.32, 16.17], [1.64, 3.87, 16.19], [-6.78, 11.62, 16.19], [0.22, 6.32, 16.21], [-9.7, 8.77, 16.49], [-5.61, 7.97, 16.74], [1.64, 5.5, 16.77], [1.64, 2.56, 17.31], [-6.78, 11.3, 17.89], [0.22, 2.63, 18.3], [-8.2, 10.41, 18.32], [-5.93, 7.74, 18.42], [1.53, 5.56, 18.5], [-6.89, 12.77, 18.8], [-5.61, 13.92, 19.08], [-5.61, 9.09, 19.46], [2.81, 5.22, 19.62], [-8.42, 10.05, 20.01], [-9.7, 8.9, 20.28], [-6.86, 9.45, 20.62], [2.52, 3.88, 20.7], [0.22, 6.51, 20.76], [3.03, 6.5, 20.75], [1.64, 7.42, 21.16], [4.44, 6.42, 21.74], [-6.76, 9.34, 22.36], [2.8, 4.11, 22.41], [-6.91, 12.71, 22.73], [-8.19, 10.2, 22.9], [-9.56, 7.72, 22.84], [-6.83, 7.7, 22.92], [0.14, 2.36, 23.12], [1.57, 4.92, 23.33], [-5.65, 12.47, 23.96], [-9.57, 9.32, 23.38], [1.67, 6.52, 23.98], [4.41, 7.38, 24.43], [0.13, 6.4, 24.74], [2.92, 6.8, 25.11], [-5.91, 11.57, 25.4], [-9.78, 9.32, 25.12], [-6.81, 8.86, 25.55], [-5.65, 9.96, 25.02], [-8.46, 8.7, 26.09], [-0.04, 0.75, 6.77], [-2.97, 2.34, 7.39], [1.6, 8.8, 6.91], [-1.34, 1.63, 7.24], [-3.43, 3.83, 7.05], [-5.53, 6.88, 7.26], [-2.66, 6.31, 7.62], [-3.93, 7.31, 7.87], [-1.16, 6.42, 8.38], [-1.21, 1.58, 9.06], [-2.96, 4.72, 8.36], [-1.27, 4.86, 9.06], [-2.72, 2.3, 9.21], [-4.03, 7.73, 9.54], [-1.15, 7.7, 9.55], [0.17, 10.17, 9.55], [-4.15, 4.97, 9.67], [-0.03, 4.11, 9.99], [1.6, 9.36, 10.07], [-4.0, 6.41, 10.62], [-1.17, 7.4, 11.23], [-5.39, 6.51, 11.65], [-2.6, 6.5, 11.62], [-0.32, 3.87, 11.72], [1.53, 9.43, 11.79], [-1.28, 1.16, 12.1], [-0.0, 2.3, 12.37], [-0.0, 5.22, 12.75], [2.81, 9.09, 12.92], [-2.81, 6.17, 13.3], [-4.08, 5.03, 13.57], [-1.28, 5.56, 13.88], [-3.12, 7.74, 13.95], [0.22, 10.41, 14.05], [-2.59, 2.63, 14.08], [-3.97, 3.56, 14.49], [-1.17, 2.56, 15.07], [-1.17, 5.5, 15.61], [2.81, 7.97, 15.64], [-1.28, 1.03, 15.88], [-2.59, 6.32, 16.17], [-3.97, 3.87, 16.19], [-1.16, 3.87, 16.19], [-5.4, 6.32, 16.21], [1.53, 8.77, 16.49], [-0.0, 0.22, 16.74], [-3.97, 5.5, 16.77], [1.64, 10.3, 17.31], [-1.17, 3.56, 17.89], [0.22, 10.37, 18.3], [-2.59, 2.66, 18.32], [5.3, 7.74, 18.42], [-4.08, 5.56, 18.5], [-1.28, 5.03, 18.8], [-0.0, 6.17, 19.08], [-0.0, 1.35, 19.46], [-2.81, 5.22, 19.62], [-2.81, 2.3, 20.01], [1.53, 8.9, 20.28], [-1.26, 1.73, 20.58], [-3.08, 3.88, 20.7], [-5.4, 6.51, 20.76], [-2.58, 6.51, 20.74], [-3.98, 7.41, 21.18], [-1.19, 6.46, 21.75], [-1.21, 1.66, 22.3], [-2.82, 4.12, 22.42], [-1.33, 5.03, 22.75], [-2.6, 2.47, 22.91], [1.65, 7.78, 22.82], [4.4, 7.76, 22.78], [0.21, 10.26, 22.85], [-4.11, 4.85, 23.31], [-0.1, 4.78, 24.01], [1.57, 9.4, 23.42], [-4.05, 6.41, 24.06], [-1.21, 7.42, 24.44], [-5.41, 6.52, 25.05], [-2.69, 6.77, 25.01], [-0.38, 3.86, 25.4], [1.42, 9.28, 25.15], [-1.27, 1.11, 25.33], [-0.14, 2.32, 24.86], [2.71, 8.49, 26.02], [3.24, 4.82, 49.24], [-8.95, 7.43, 49.23], [0.04, 4.1, 48.05], [-8.51, 9.99, 47.89], [-7.32, 6.29, 48.04], [-4.02, 9.8, 48.04], [-5.66, 13.82, 47.96], [-2.95, 11.97, 47.97], [0.03, 1.14, 46.68], [-5.86, 10.92, 46.69], [-8.24, 7.13, 46.14], [2.66, 5.27, 46.14], [-5.52, 13.76, 44.85], [-2.86, 11.94, 44.73], [-7.03, 11.92, 44.73], [-9.89, 8.06, 44.73], [-5.65, 8.06, 44.76], [-8.59, 10.08, 44.66], [-5.53, 10.88, 43.26], [-0.28, 1.19, 43.26], [3.01, 5.24, 42.98], [-8.58, 7.17, 42.98], [0.1, 4.1, 41.61], [-8.46, 10.0, 41.46], [-7.05, 6.12, 41.47], [-4.24, 10.0, 41.47], [-5.64, 13.86, 41.48], [-2.96, 12.02, 41.33], [0.1, 1.2, 39.97], [-5.88, 10.88, 39.97], [-8.2, 7.18, 39.68], [2.66, 5.24, 39.68], [-5.5, 13.78, 38.32], [-2.83, 11.94, 38.17], [-7.03, 11.94, 38.18], [-9.84, 8.06, 38.18], [-5.63, 8.06, 38.19], [-8.56, 10.09, 38.04], [-5.5, 10.88, 36.67], [-0.25, 1.2, 36.67], [3.04, 5.25, 36.39], [-8.55, 7.18, 36.39], [0.13, 4.11, 35.02], [-8.43, 10.0, 34.87], [-7.02, 6.13, 34.88], [-4.21, 10.0, 34.88], [-5.62, 13.87, 34.89], [-2.94, 12.03, 34.74], [0.12, 1.21, 33.38], [-5.85, 10.88, 33.38], [-8.17, 7.19, 33.09], [2.69, 5.25, 33.09], [-5.57, 13.85, 31.72], [-2.79, 11.98, 31.68], [-7.09, 11.86, 31.63], [-9.81, 8.07, 31.68], [-5.62, 8.14, 31.71], [-8.31, 9.86, 31.49], [-5.42, 11.09, 29.95], [-0.05, 1.49, 30.25], [2.69, 4.91, 29.86], [-8.6, 6.87, 29.49], [-0.07, 4.02, 27.76], [-8.65, 9.8, 28.29], [-6.74, 6.31, 28.37], [-4.31, 10.18, 28.28], [-5.92, 13.8, 28.77], [-3.86, 11.7, 26.76], [0.05, 0.62, 27.22], [-7.6, 12.65, 26.58], [-2.38, 8.69, 49.24], [-3.33, 3.56, 49.23], [-5.57, 7.97, 48.05], [-2.9, 6.12, 47.89], [-1.71, 2.42, 48.04], [1.6, 5.93, 48.04], [-0.04, 9.95, 47.96], [2.66, 8.1, 47.97], [-5.59, 5.02, 46.68], [-0.24, 7.05, 46.69], [-2.63, 3.26, 46.14], [-2.95, 9.14, 46.14], [0.1, 9.89, 44.85], [2.76, 8.07, 44.73], [-1.42, 8.05, 44.73], [-4.28, 4.18, 44.73], [-0.03, 4.19, 44.76], [-2.97, 6.2, 44.66], [0.08, 7.0, 43.26], [-5.89, 5.06, 43.26], [-2.6, 9.11, 42.98], [-2.97, 3.3, 42.98], [-5.52, 7.97, 41.61], [-2.84, 6.12, 41.46], [-1.43, 2.25, 41.47], [1.37, 6.12, 41.47], [-0.03, 9.99, 41.48], [2.65, 8.15, 41.33], [-5.52, 5.07, 39.97], [-0.27, 7.0, 39.97], [-2.59, 3.31, 39.68], [-2.95, 9.11, 39.68], [0.11, 9.91, 38.32], [2.78, 8.06, 38.17], [-1.42, 8.06, 38.18], [-4.23, 4.19, 38.18], [-0.02, 4.19, 38.19], [-2.95, 6.21, 38.04], [0.11, 7.01, 36.67], [-5.87, 5.07, 36.67], [-2.57, 9.12, 36.39], [-2.94, 3.31, 36.39], [-5.49, 7.98, 35.02], [-2.82, 6.13, 34.87], [-1.4, 2.26, 34.88], [1.4, 6.13, 34.88], [-0.0, 10.0, 34.89], [2.68, 8.15, 34.74], [-5.49, 5.08, 33.38], [-0.24, 7.01, 33.38], [-2.56, 3.32, 33.09], [-2.92, 9.12, 33.09], [0.14, 9.93, 31.58], [2.77, 8.1, 31.77], [-1.39, 8.08, 31.64], [-4.17, 4.28, 31.53], [0.02, 4.2, 31.69], [-3.06, 6.38, 31.46], [-0.08, 6.86, 30.11], [-5.9, 5.2, 30.06], [-2.61, 9.43, 29.52], [-2.82, 3.49, 29.59], [-5.68, 8.29, 28.01], [-2.81, 6.65, 28.29], [-1.25, 2.16, 28.51], [1.28, 5.97, 28.44], [0.23, 10.05, 28.41], [2.84, 8.04, 28.84], [-5.43, 5.14, 26.88], [0.16, 7.24, 27.0]], "largest_force_eV_per_A": 0.051}, "notes_on_the_results": {"warnings": ["Alone, the slab of Si₃N₄ has states deep in its gap, as a face that isn't fully reconstructed does. Its bare levels, the dipole and the work may therefore be far from a real surface's, and so may the line-up where the crystals hardly bond.", "The slab of Ca₃GeO carries a field, by which its levels are put 0.16 eV higher at the interface than in its middle. The values are less sure for that.", "Ca₃GeO's bare levels, and so the dipole, are those of its partly filled plane, and may be far from a real surface's. So may the line-up, where the crystals hardly bond.", "The joined cell has next to no gap in r²SCAN, so the offsets depend on how the states there are filled.", "The joined cell has rearranged, moving an atom of Ca in Ca₃GeO by 2.5 Å, and another search could end elsewhere.", "The crystals have begun to react or mix, and the values include that. These atoms have lost at least half of their shortest bonds to their own crystal, and are bonded to the other: 2 Ca of Ca₃GeO (from O to N)."]}, "run_times": ["structure search with the learned potential PET-MAD and D3 (392 atoms): 3,872 s on 16 vCPUs (AMD EPYC).", "r²SCAN+rVV10 potentials and edges of a bulk crystal in our DFT code, 2 runs (10 to 28 atoms): 8 to 11 s each on 16 vCPUs (AMD EPYC).", "HSE06 band edges of a bulk crystal in our DFT code, 2 runs (10 to 28 atoms): 8 to 12 s each on 16 vCPUs (AMD EPYC).", "r²SCAN+rVV10 relaxation of a slab in our DFT code, 7 runs (140 to 392 atoms): 143 to 4,008 s each on 16 vCPUs (AMD EPYC, Intel Xeon).", "r²SCAN+rVV10 single point of a slab in our DFT code, 6 runs (140 to 392 atoms): 99 to 1,768 s each on 16 vCPUs (Intel Xeon).", "r²SCAN+rVV10 relaxation of a slab in our DFT code (140 atoms): 783 s on 16 vCPUs (AMD EPYC).", "r²SCAN+rVV10 single point of a slab in our DFT code (140 atoms): 413 s on 16 vCPUs (AMD EPYC)."]}